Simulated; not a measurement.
{"property": "binding of a point defect to a dislocation", "host": "Nb", "host_structure": "bcc", "dislocation": "1/2⟨111⟩ screw dislocation", "burgers_vector": "1/2⟨111⟩, 2.83 Å long", "line": "⟨111⟩", "defect": "Sb in place of Nb", "series": ["Substitutes for Nb, and its vacancy, at the 1/2⟨111⟩ screw dislocation in Nb, by defect", "Sb in place of Nb at the dislocations of Nb, by dislocation", "Substitutional Sb at the 1/2⟨111⟩ screw dislocation in bcc elements, by host"], "definition": "The defect's energy in the perfect crystal less that at its best place found at the core, each over the same cell without it, so that a positive value means attraction. The defect is defined by the atoms added and removed, and may take any shape.", "cell": "A periodic cell of 405 atoms, 8.5 Å long along the line, has two straight dislocations of opposite sign. Each lies 20 Å from the nearest other, and the cell was strained to cancel its mean normal stresses across the line, which leaves shear stresses of up to 0.1 GPa. One dislocation takes the defect.", "method": "Plane-wave PAW DFT in our DFT code, at 0 K, with no vibrations or spin–orbit coupling. Every run has a cutoff of 330 eV (the middle of its fade, and below the program's default for many elements) and Gaussian smearing of 0.25 eV. PBEsol relaxed the structures, at its own lattice. The values in r²SCAN and RPBE are single points on those, scaled to each one's own volume. Each supercell's energy follows our DFT code's search for lower electronic states, magnetic ones included. The reference is a perfect supercell of 216 atoms with the same length along the line. Forces are under 0.02 eV/Å, with the atoms over 11 Å across the line from the defect held, on a 1×1×2 k-mesh that is shifted by a quarter step. Half-shifted meshes of 2×2×7 and 3×3×7 in the two cells, run from the same moments with no new search, change PBEsol's binding by +0.09 eV, which is added to each method's value. They also decide between places within 0.08 eV.", "search": "At the core the learned potential PET-MAD made 31 relaxations, from unlike sites and from random leaps. DFT relaxed 5 structures: the lowest of those and some sites picked for their strain or bonding. The perfect crystal was searched likewise, with 1 in DFT.", "known_errors": "This kind of calculation narrowly missed its check against measurements. r²SCAN gave 9 of 13 bindings within a factor of 1.5 (median error 18%), while H in Al, N in Fe, O in Ta and Ag in Al were 36 to 70% too weak. Differences between like cases had 13 of 16 signs right, but a median error of 53%, where 50% was allowed. That covers only the hosts Al, Fe, Ni, Cu, Ag, Ta and W. In a test with embedded-atom potentials, this cell bound a vacancy 1% more strongly in W and 7% more strongly in Fe than a cell over twice as wide. In 5 DFT repeats, a line at least half as long again changed the binding by 0.015 eV (3%) on average. In 11 random cases, a search twice as wide and from another seed changed none by over 0.03 eV (3%). On nine bindings in Al, Cu, Mo and W, eight of them in smaller cells, r²SCAN in VASP differed by 0.012 eV (2%) on average, and by at most 0.035 eV (9%). On 27 in Al, Nb and Ta it differed by 0.029 eV (4%) on average, and most for Fe, whose moments differed too: by 0.12 eV (14%) in Ta, and by 0.23 eV in Nb, where our DFT code found no binding. In 58 tests of r²SCAN, PBEsol and RPBE on small cells, these settings gave forces within 0.5% of those at 600 eV with the default cores.", "doubts": ["Some of these results are doubtful; see the notes after them."], "binding_energy_eV": {"PBEsol": -0.01, "r²SCAN": -0.01, "RPBE": 0.04}, "agreement": "At least one is within 0.03 eV of zero, so the sign is unsure. They span 0.05 eV, or 250% of their mean size.", "by_place": {"about": "PBEsol's binding at each unlike place that it relaxed, on the relaxations' mesh, plus the finer meshes' change of the best place's binding. So the other rows can be 0.1 eV off.", "columns": ["x from the core's middle (Å)", "y", "the clean site's volume (% over the crystal's)", "nearest atoms", "binding (eV)"], "rows": [[-2.6, 1.8, 0.8, "12 Nb at 2.80–3.23 Å", -0.01], [9.7, -9.7, 0.1, "14 Nb at 2.85–3.29 Å", 0.07, "between the dislocations"], [1.5, 8.8, -0.6, "14 Nb at 2.84–3.35 Å", -0.07], [-5.3, -2.9, 0.3, "14 Nb at 2.85–3.39 Å", -0.08], [-1.3, -0.6, 2.8, "12 Nb at 2.81–3.38 Å", -0.08]]}, "structures_in_PBEsol": {"about": "Of the main states. Atoms are given in Å from the guest, with z along the line, and at the core y normal to {110}. The crystal's nearest neighbours are 2.83 Å apart. A Löwdin charge depends on its basis, and suits only a comparison of the two places.", "clean_core": {"atoms_unlike_the_crystal's_by_common_neighbour_analysis_in_2.83_ang_of_line": {"other": 3}}, "at_the_core": {"ang_from_the_core's_middle": 3.2, "clean_site's_Voronoi_volume_percent_over_the_crystal's": 0.8, "nearest_atoms": "12 Nb at 2.80–3.23 Å", "ang_off_its_site": 0.13, "host_atoms_that_moved_over_0.3_bonds": 0, "Lowdin_charge_e": 0.0, "moment_added_to_the_cell_muB": 0.0, "atoms": ["Sb 0.00 0.00 0.00", "Nb -2.66 -0.03 -0.87", "Nb -1.24 2.36 0.88", "Nb 0.14 -0.11 2.83", "Nb 0.16 -0.07 -2.84", "Nb 2.83 -0.09 0.38", "Nb 1.47 -2.44 -0.33", "Nb 1.52 2.25 -1.32", "Nb -1.22 -2.42 1.33", "Nb -1.22 -2.35 -1.53", "Nb 1.46 2.22 1.54", "Nb -2.53 -0.05 2.00", "Nb -1.16 2.27 -1.98", "Nb 2.93 -0.09 -2.49", "Nb 1.52 -2.53 2.54"]}, "in_the_perfect_crystal": {"nearest_atoms": "14 Nb at 2.86–3.26 Å", "ang_off_its_site": 0.0, "host_atoms_that_moved_over_0.3_bonds": 0, "Lowdin_charge_e": -0.01, "moment_added_to_the_cell_muB": 0.0, "atoms": ["Sb 0.00 0.00 0.00", "Nb 0.00 0.00 -2.86", "Nb 0.00 0.00 2.86", "Nb 1.37 -2.37 -0.96", "Nb -1.37 2.37 0.96", "Nb 2.73 0.00 0.96", "Nb -2.73 0.00 -0.96", "Nb -1.37 -2.37 0.97", "Nb 1.37 2.37 -0.97", "Nb 2.66 0.00 -1.88", "Nb -2.66 0.00 1.88", "Nb -1.33 -2.30 -1.88", "Nb 1.33 2.30 1.88", "Nb 1.33 -2.30 1.88", "Nb -1.33 2.30 -1.88"]}}, "notes_on_the_results": {"doubts": ["The defect is hardly bound or is repelled, so the value is only that of the best place tried, 3 Å from the core's middle, and would tend to zero farther out."]}, "run_times": ["PBEsol relaxation of the host alone in the dipole's cell, with a search for lower electronic states, in our DFT code (405 atoms): 86 s on one H200.", "a search of a defect's sites and shapes, with the learned potential PET-MAD, 2 runs (216 to 405 atoms): 68 to 104 s each on 16 vCPUs (AMD EPYC, Intel Xeon).", "PBEsol relaxation of the defect in the dipole's cell, with a search for lower electronic states, in our DFT code, 5 runs (405 atoms): 76 to 78 s each on one H100.", "PBEsol single point of the host alone in the dipole's cell, on a finer mesh, in our DFT code (405 atoms): 27 s on one H200.", "PBEsol single point of the defect in the dipole's cell, on a finer mesh, in our DFT code, 3 runs (405 atoms): 28 s each on one H100.", "r²SCAN single point of the defect in the dipole's cell, with a search for lower electronic states, in our DFT code (405 atoms): 123 s on one H100.", "r²SCAN single point of the host alone in the dipole's cell, with a search for lower electronic states, in our DFT code (405 atoms): 124 s on one H100.", "RPBE single point of the defect in the dipole's cell, with a search for lower electronic states, in our DFT code (405 atoms): 67 s on one H100.", "RPBE single point of the host alone in the dipole's cell, with a search for lower electronic states, in our DFT code (405 atoms): 76 s on one H200.", "PBEsol relaxation of the host alone in the perfect supercell, with a search for lower electronic states, in our DFT code (216 atoms): 707 s on 16 vCPUs (AMD EPYC).", "PBEsol relaxation of the defect in the perfect supercell, with a search for lower electronic states, in our DFT code (216 atoms): 27 s on one H100.", "PBEsol single point of the host alone in the perfect supercell, on a finer mesh, in our DFT code (216 atoms): 22 s on one H200.", "PBEsol single point of the defect in the perfect supercell, on a finer mesh, in our DFT code (216 atoms): 20 s on one H100.", "r²SCAN single point of the defect in the perfect supercell, with a search for lower electronic states, in our DFT code (216 atoms): 40 s on one H100.", "r²SCAN single point of the host alone in the perfect supercell, with a search for lower electronic states, in our DFT code (216 atoms): 1,597 s on 16 vCPUs (AMD EPYC).", "RPBE single point of the defect in the perfect supercell, with a search for lower electronic states, in our DFT code (216 atoms): 25 s on one H100.", "RPBE single point of the host alone in the perfect supercell, with a search for lower electronic states, in our DFT code (216 atoms): 891 s on 16 vCPUs (AMD EPYC)."]}